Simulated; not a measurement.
{"property": "nucleation of a metal on a surface: a small cluster, flat against heaped", "metal": "Sb", "atoms": 4, "substrate": "Ta(110)", "series": ["Sb clusters on Ta(110), by the number of atoms", "Clusters of 4 atoms on Ta(110), by the metal", "Clusters of 4 Sb atoms, by the substrate"], "slab": "The slab was cut from the bulk crystal, and its lowest 48 atoms are held. Its cell has 96 atoms.", "method": "Plane-wave PAW DFT, with a dipole correction, a 3×3 k-mesh and 0.15 eV of Gaussian smearing, from which the energies are extrapolated to none. r²SCAN+rVV10 (cutoff 450 eV) chose the structures. RPBE (420 eV) and PBEsol (420 eV) relaxed those again wherever they give a value, with no wider search. Each of these has its own lattice constant. In the DFT code each final energy had a search for lower electronic states with collinear spins, which doesn't try every magnetic order. There is no spin–orbit, zero-point or thermal term, and no vibrations were calculated. The free atom is in each method's lowest state, which needn't be the real atom's.", "search": "The learned potentials PET-MAD-S v1.6.0 and PET-OMat-S v1.0.0 (with D3) relaxed 240 random, grown and altered starts, and any that split or came within 4.3 Å of its periodic image was dropped. r²SCAN+rVV10 at 450 eV on a 2×2 k-mesh shifted off Γ began to relax 13 of their low structures, and went on with 8, of which 5 had the full settings. A potential also chose some of the relaxations' steps, but every structure here ends on DFT's own forces (at most 0.06 eV/Å, or 0.08 in the other relaxed methods).", "definitions": "A cluster is heaped if an atom sits on top of others, or stands over 1.2 Å above one and clearly further from the slab, so an upright one counts. Any other is called flat, and can be tilted, puckered or even three-dimensional. Either may be a saddle. One under which a bond of the slab has parted counts apart, as reacted. Reactions, alloying and defects weren't searched for. But for their difference, the energies are of the lower of flat and heaped, and a positive binding is a gain.", "known_errors": "This method missed our own marks against measurements. In r²SCAN+rVV10, dimers' binding on metals had a median error of 47% (0.09 eV; always guessing the measured median gives 34%), too strong in 6 of 14, with the right sign in 10 of 11 changes over 0.1 eV. Lone atoms' binding, nearly all on metals, had a median error of 26% (0.53 eV; always guessing the measured median gives 15%), too strong in 21 of 26, with the right sign in 48 of 62 changes over 0.1 eV. Whether the flat cluster of six is the lower gave the observed wetting in 50 of 59 pairs, and wrongly said 'wets' in 9 and 'does not wet' in 0, while guessing that metals alone are wetted gets 50. No nitride, silica or passivated face was among these. A search of twice the effort from another seed, on 25 random pairs of this sort, ended over 0.1 eV lower for 8 of 129 structures and as much higher for 1 (by at most 1.2 eV, or 11% of that one's binding against free atoms). It found 6 forms that the first hadn't, and missed 3. With a denser mesh (and a metal one layer thicker) or a wider sheet, the binding per atom of 12 clusters of four against free atoms moved by at most 0.09 eV (2%). Heaped less flat moved by at most 0.11 eV (10% of its mean size), but for one case whose new search missed the lowest heap, by 2.0 eV.", "energies_eV": {"binding per atom, against lone adatoms": {"r²SCAN+rVV10": -0.02, "RPBE": -0.03, "PBEsol": 0.03}, "binding of the last atom, against a lone adatom": {"r²SCAN+rVV10": -0.04, "RPBE": -0.06, "PBEsol": 0.01}, "binding per atom, against free atoms": {"r²SCAN+rVV10": 4.71, "RPBE": 3.96, "PBEsol": 4.84}, "binding against two clusters, of 2 and 2 atoms": {"r²SCAN+rVV10": -0.01, "RPBE": -0.05, "PBEsol": 0.03}}, "agreement_on_the_sign": {"binding per atom, against lone adatoms": "too close to tell, as a value is within 0.04 eV of zero"}, "structures_in_r²SCAN+rVV10": {"surface_cell_ang": [[11.41, -8.07], [7.61, 10.76]], "flat": {"shape": "planar", "raised_atoms": 0, "distances_between_neighbours_ang": [3.1, 3.1, 3.18], "each_atom's_nearest_in_the_slab_ang": ["Ta 2.77, Ta 2.92", "Ta 2.77, Ta 2.85, Ta 3.09", "Ta 2.77, Ta 2.85, Ta 3.09", "Ta 2.77, Ta 2.92"], "heights_over_the_clean_slab's_highest_atom_but_H_ang": [2.31, 2.23, 2.23, 2.31], "largest_move_of_a_slab_atom_but_H_ang": 0.14, "bader_charge_e": -2.0, "atoms'_Hirshfeld_moments_muB": [0.0, 0.0, 0.0, 0.0], "moment_of_the_cell_muB": 0.0, "work_function_eV": 4.96, "binding_within_the_cluster_lifted_off_and_frozen_eV": 4.64, "binding_of_that_frozen_cluster_to_the_slab_eV": 14.19, "distance_to_its_periodic_image_ang": 7.1, "atoms_from_its_middle_ang": ["Sb -1.58 -0.16 0.04", "Sb 2.36 -2.84 -0.04", "Sb -2.36 2.84 -0.04", "Sb 1.58 0.16 0.04"], "nearest_slab_atoms_ang": ["Ta 1.35 -4.14 -2.27", "Ta -1.35 4.14 -2.27", "Ta -2.46 -1.44 -2.26", "Ta 2.46 1.44 -2.26", "Ta -3.38 1.27 -2.20", "Ta 3.38 -1.27 -2.20", "Ta -0.43 1.40 -2.14", "Ta 0.43 -1.40 -2.14", "Ta 4.25 -4.01 -2.20", "Ta -4.25 4.01 -2.20"]}, "heaped": {"shape": "planar", "raised_atoms": 2, "distances_between_neighbours_ang": [2.65, 2.8, 2.8], "each_atom's_nearest_in_the_slab_ang": ["Ta 2.76, Ta 2.76, Ta 2.94", "Ta 2.76, Ta 2.76, Ta 2.94", "Ta 4.83", "Ta 4.83"], "heights_over_the_clean_slab's_highest_atom_but_H_ang": [2.11, 2.11, 4.78, 4.78], "largest_move_of_a_slab_atom_but_H_ang": 0.16, "bader_charge_e": -1.28, "atoms'_Hirshfeld_moments_muB": [0.0, 0.0, 0.0, 0.0], "moment_of_the_cell_muB": 0.0, "work_function_eV": 4.68, "binding_within_the_cluster_lifted_off_and_frozen_eV": 5.86, "binding_of_that_frozen_cluster_to_the_slab_eV": 8.1, "distance_to_its_periodic_image_ang": 9.6, "atoms_from_its_middle_ang": ["Sb -1.77 1.27 -1.34", "Sb 1.78 -1.25 -1.34", "Sb 1.10 -0.74 1.34", "Sb -1.11 0.72 1.33"], "nearest_slab_atoms_ang": ["Ta -0.86 2.83 -3.41", "Ta 0.87 -2.82 -3.41", "Ta 2.96 0.13 -3.41", "Ta -2.95 -0.12 -3.41", "Ta 0.00 0.01 -3.31", "Ta -3.79 2.69 -3.36", "Ta 3.80 -2.68 -3.36"]}}, "lone_adatom": {"binding_against_the_free_atom_eV": {"r²SCAN+rVV10": 4.73, "RPBE": 4.0, "PBEsol": 4.81}, "in_r²SCAN+rVV10": {"each_atom's_nearest_in_the_slab_ang": ["Ta 2.76, Ta 2.76, Ta 3.11, Ta 3.11"], "heights_over_the_clean_slab's_highest_atom_but_H_ang": [2.12], "largest_move_of_a_slab_atom_but_H_ang": 0.13, "bader_charge_e": -0.7, "atoms'_Hirshfeld_moments_muB": [0.0], "moment_of_the_cell_muB": 0.0, "work_function_eV": 5.01}}, "free_atom's_unpaired_electrons": {"r²SCAN+rVV10": 3.0, "RPBE": 3.0, "PBEsol": 3.0}, "clean_slab_in_r²SCAN+rVV10": {"work_function_eV": 4.99}, "other_runs": "Those of the lone adatom, the clean slab and the other references are in this pair's record of two atoms, and each smaller cluster's in its own.", "notes_on_the_results": {"doubts": ["With 4 Sb, a heaped structure that was about 1.6 eV lower on the rough settings didn't keep that form as it was relaxed further. So the heaped one that is left lies high, and the energies that would rest on it are left out."]}, "run_times": ["search for a cluster's structures on the learned potential PET-MAD-S v1.6.0 (100 atoms): 545 s on 8 vCPUs (AMD EPYC).", "search for a cluster's structures on the learned potential PET-OMat-S v1.0.0 (100 atoms): 592 s on 8 vCPUs (AMD EPYC).", "r²SCAN+rVV10 points of a first look at a cluster (first steps chosen on PET-MAD-S v1.6.0, corrected to them), in the DFT code, 7 runs (100 atoms): 371 to 1,809 s each on 8 vCPUs (AMD EPYC, AMD EPYC 9755, Intel Xeon).", "r²SCAN+rVV10 points of a first look at a cluster (first steps chosen on PET-OMat-S v1.0.0, corrected to them), in the DFT code, 6 runs (100 atoms): 409 to 919 s each on 8 vCPUs (AMD EPYC, AMD EPYC 9755, Intel Xeon).", "r²SCAN+rVV10 points that relax a cluster (first steps chosen on PET-MAD-S v1.6.0, corrected to them), in the DFT code (100 atoms): 1,917 s on 8 vCPUs (AMD EPYC).", "r²SCAN+rVV10 points that relax a cluster, with the search for lower states (first steps chosen on PET-OMat-S v1.0.0, corrected to them), in the DFT code, 3 runs (100 atoms): 1,713 to 4,636 s each on 32 vCPUs (AMD EPYC, AMD EPYC 9755, Intel Xeon).", "r²SCAN+rVV10 points that relax a cluster, with the search for lower states (first steps chosen on PET-MAD-S v1.6.0, corrected to them), in the DFT code, 2 runs (100 atoms): 2,368 to 2,583 s each on 32 vCPUs (Intel Xeon).", "RPBE points that relax a cluster, with the search for lower states (first steps chosen on PET-OMat-S v1.0.0, corrected to them), in the DFT code, 2 runs (100 atoms): 998 to 1,037 s each on 32 vCPUs (AMD EPYC 9755).", "PBEsol points that relax a cluster, with the search for lower states (first steps chosen on PET-OMat-S v1.0.0, corrected to them), in the DFT code, 2 runs (100 atoms): 299 to 710 s each on 32 vCPUs (AMD EPYC, AMD EPYC 9755).", "r²SCAN+rVV10 single points of a cluster lifted off its slab, with the search for lower states, in the DFT code, 2 runs (4 atoms): 66 to 113 s each on 8 vCPUs (Intel Xeon)."]}